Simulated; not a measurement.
{"formula": "Ti2NiSb2", "space_group": "P6_3/mmc", "property": "magnetic ground state among collinear orders", "method": {"name": "r²SCAN", "program": "dft", "known_error": "On metals with no moment on V to Ni or in an f shell in our tests, it told rightly whether a magnet has a net moment or is an antiferromagnet in 4 of 7, gave moments to 7 of 18 that have no magnetic order, and made weak magnets' moments several times too large. Its competing phases and elements may have used any of our builds. Put on one zero, their energies agreed within 0.13 meV per atom in nine of ten, but about one magnetic run in fifty ended in another state."}, "notes": ["The moments are spins alone, and a site's is that within a sphere whose radius is about 0.4 of its atom's shortest bond.", "The values with spin–orbit coupling rest on a further run, with no atom moved and the spins started along c. All the others leave it out."], "caution": "Some of these results are doubtful; see the notes after them.", "structure": {"cell": {"a": 4.206, "c": 11.986}, "sites": [["Ti", "4f", "1/3", "2/3", 0.6182], ["Ni", "2b", 0, 0, 0.25], ["Sb", "2a", 0, 0, 0], ["Sb", "2c", "1/3", "2/3", 0.25]], "relaxed_in": "r²SCAN", "starting_structure": "a guess, made by putting other elements into a known structure and scaling its cell"}, "values": {"magnetic_order": "antiferromagnetic", "kind_of_order_is_decided_in_this_method": true, "net_moment_μB_per_formula_unit": 0.0, "site_moments_μB": {"Ti": [0.47, -0.47]}, "with_spin_orbit": {"sizes_of_spin_moments_μB": {"Ti": 0.47}}, "without_it_on_the_same_k_points": {"sizes_of_spin_moments_μB": {"Ti": 0.47}}, "list_of_orders": [{"order": "the ground state's order (spins opposed in 1/3 of the Ti–Ti pairs at 3.73 Å)", "energy_meV_per_magnetic_atom": -5.9}, {"order": "no moments", "energy_meV_per_magnetic_atom": 0}]}, "ground_state": {"method": "r²SCAN", "program": "dft", "energy_above_hull_meV_per_atom": 168}, "notes_on_the_results": {"notes": ["By their coarse meshes of k-points, the list's energies can be several meV off.", "Spins are parallel out to 3.16 Å, and opposed in 1/3 of the Ti–Ti pairs at 3.73 Å and in 2/3 at 4.21 Å. The spins form (100) layers 1.2 to 2.4 Å apart, two up and two down. Only some starts reach its moments, and DFT often gives such a metal moments that the real one lacks, so this one's may not be real.", "This is the lowest state found from 17 collinear starts. The list's distances and energies, per Ti, are from rougher runs with fewer k-points, on the structure relaxed from parallel spins. With the two compared states relaxed and with the full k-points, this state lies 6.1 meV per Ti below the state without moments."]}}